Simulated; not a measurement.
{"material": "Fdd2 Au₂O₃(010) on P-4m2 InGaSb₂(100) [zincblende (110)]", "family": "junctions of semiconductors and insulators", "design": {"substrate": "InGaSb2", "film": "Au2O3", "fit": 1}, "method": "One abrupt interface between two stoichiometric slabs in vacuum, at 0 K, with the film strained to the substrate. Indices are on the axes of each space group's standard setting. Each crystal was relaxed beforehand in r²SCAN+rVV10 in VASP. The learned potential PET-MAD ranked its faces and endings, and with D3 chose the arrangement, and but for magnetic metals and some other magnets set the film's thinning and inner displacements and each slab's far face, which DFT holds as they are. r²SCAN+rVV10 in our DFT code (PAW, 480 eV, dipole correction) relaxed up to 6 Å on each side of the interface, and the same atoms of each slab alone, for up to three pairs of endings. The values are those of the pair with the highest work of separation less the cost of its two cuts, which is the potential's less what the bare slabs gain in DFT. Band edges are those of the unstrained bulk crystals in HSE06, plus any spin–orbit shift from r²SCAN in VASP, lined up by the atoms' potentials in each slab's middle, and followed to the interface along any field there.", "check_against_measurements": {"summary": "The valence offsets were compared with published measurements on 103 pairs, whatever face was measured, and the conduction offsets on 40, many of them derived from measured gaps. They were 0.91 and 0.93 eV off (root mean square). Half of the valence offsets were within 0.38 eV, but 19 missed by over 1 eV, and the worst by 3.9 eV. Sorted afterwards, those with a face that is said to be made neutral by a partly filled plane, or with a warning of a field, did no better than predicting no change, and those with a gap of over 6 eV were about 1.2 eV off. The work and the dipole are unchecked. About a fifth of the library was added after this comparison: most of its magnets, ordered alloys and semimetals, every crystal of over 24 atoms, and those with Pr, Nd or a noble gas.", "properties": {"valence offset": {"bar": "missed, with a mean error in a change of 0.92 eV, against a bar of 0.35 and 1.76 for predicting no change", "least_change_taken_as_resolved": "0.95 eV"}, "conduction offset": {"bar": "missed, with a mean error in a change of 0.70 eV, against a bar of 0.35 and 1.42 for predicting no change", "least_change_taken_as_resolved": "0.95 eV"}}}, "known_limit": "Our DFT code often warns that a k-mesh, which is shifted off Γ, lacks the crystal's symmetry. For 107 bulk crystals with that warning, the HSE06 gaps were within 0.1 eV of VASP's. Its effect on the slabs is untested.", "warnings": ["Under this face, InGaSb₂'s ordered cell has planes with unlike shares of In and Ga, where a random alloy's are alike. So its bare levels and the values belong to this ordering and ending, and needn't be the alloy's.", "InGaSb₂ is a small ordered cell, which stands for a crystal whose mixed atoms are usually disordered. Its gap and band edges may differ from a random one's by a few tenths of an eV.", "Nothing tests how far the two crystals would react in time, or whether this interface could be grown. Other faces, endings or oxygen contents can give very different values."], "caution": "Some of these results are doubtful; see the notes after them.", "substrate": {"formula": "InGaSb2", "space_group": "P-4m2", "lattice_lengths_A": [4.445, 4.445, 6.388], "face": "(100)", "cells_in_the_ending": 1, "outer_planes_before_relaxing": "GaSb, InSb at 2.2 Å", "on_the_relaxed_bare_face": "each element's outermost atom lies at a depth of 0.0 Å for Sb, 0.9 Å for Ga and 2.4 Å for In", "hse06_gap_eV": 0.11, "r2scan_rvv10_gap_without_spin_orbit_coupling_eV": 0.06, "spin_orbit_coupling_included": true, "bare_ionisation_energy_eV": 4.59, "bare_electron_affinity_eV": 4.47}, "film": {"formula": "Au2O3", "space_group": "Fdd2", "lattice_lengths_A": [10.542, 12.862, 3.847], "face": "(010)", "cells_in_the_ending": 1, "outer_planes_before_relaxing": "O, Au at 0.5 Å, O at 1.1 Å, Au at 1.6 Å", "on_the_relaxed_bare_face": "each element's outermost atom lies at a depth of 0.0 Å for O and 0.5 Å for Au", "note": "The lattice lengths are the unstrained crystal's, and the bare levels the strained film's.", "hse06_gap_eV": 2.5, "r2scan_rvv10_gap_without_spin_orbit_coupling_eV": 1.28, "spin_orbit_coupling_included": true, "bare_ionisation_energy_eV": 7.65, "bare_electron_affinity_eV": 5.15}, "fit": "4 cells of Au₂O₃(010) on 3 of InGaSb₂(100), with [001] along [011], in 85.2 Å² and 200 atoms; the film is strained by +4.0% and +0.9% in the plane and −1.8% along its normal", "values": {"valence_offset_eV": -1.33, "conduction_offset_eV": 1.06, "work_of_separation_J_per_m2": 2.22, "shortest_distance_across_A": 1.87, "interface_dipole_eV": 1.74, "alignment": "straddling (type I), with the lower conduction edge in InGaSb₂ and the higher valence edge in InGaSb₂"}, "standard_errors": {}, "definitions": {"valence_offset_eV": "The film's valence edge less the substrate's.", "conduction_offset_eV": "The film's conduction edge less the substrate's.", "work_of_separation_J_per_m2": "The energy to part the interface into two relaxed slabs, with the film still strained.", "shortest_distance_across_A": "The shortest distance between an atom of the substrate and one of the film.", "interface_dipole_eV": "How far joining raises the film's levels against the substrate's, from where a common vacuum level puts them."}, "search": ["the learned potential PET-MAD, with D3's dispersion, relaxed 32 placings of 2 pairs of endings, and has a work of separation of 2.25 J/m² for this one", "InGaSb₂ ends, before relaxing and in one cell of its face, in GaSb, InSb at 2.2 Å", "Au₂O₃ ends, before relaxing and in one cell of its face, in O, Au at 0.5 Å, O at 1.1 Å, Au at 1.6 Å", "InGaSb₂'s indices are on its ordered cell's axes, and its (100) is the (110) face of its parent zincblende"], "other_endings": ["in the same DFT with InGaSb₂ ending in InSb, GaSb at 2.2 Å, which ranks 0.07 J/m² behind: valence offset −1.35 eV, conduction offset +1.04 eV, dipole +1.86 eV and work of separation 2.15 J/m², with a bare ionisation energy of 4.44 eV for InGaSb₂ and O–Sb nearest across (its joined cell's furthest atom, of Sb, moved 1.17 Å; less sure, for states deep in a bare slab's gap)"], "bonding": "shortest distance across 1.87 Å (O–Ga, the film's atom first); contacts within 1.17 times their covalent radii and 0.7 Å of both atoms' shortest: O–Ga 5.9 per nm² at 1.87–2.00 Å, O–Sb 3.5 per nm² at 2.04–2.30 Å, Au–Ga 1.2 per nm² at 2.50 Å, Au–Sb 2.3 per nm² at 2.55–2.62 Å", "structure": {"cell_A": [[4.445, 6.388, 0.0], [-8.889, 6.388, 0.0], [0.0, 0.0, 56.0]], "symbols": "In Sb Ga Sb In Sb Ga Sb In Sb Ga Sb In Sb Ga Sb In Sb Ga Sb In Sb Ga Sb In Sb Ga Sb In Sb Ga Sb In Sb Ga Sb In Sb Ga Sb In Sb Ga Sb In Sb Ga Sb In Sb Ga Sb In Sb Ga Sb In Sb Ga Sb O Au O Au O O Au O Au O O Au O Au O O Au O Au O O Au O Au O O Au O Au O O Au O Au O O Au O Au O O Au O Au O O Au O Au O O Au O Au O O Au O Au O O Au O Au O O Au O Au O O Au O Au O O Au O Au O O Au O Au O O Au O Au O O Au O Au O O Au O Au O O Au O Au O O Au O Au O O Au O Au O O Au O Au O O Au O Au O O Au O Au O O Au O Au O O Au O Au O", "substrate_atoms": 60, "positions_from_the_learned_potential_A": [[-4.45, 5.94, 7.48], [-2.23, 10.85, 6.73], [-2.22, 9.63, 9.11], [-4.44, 8.14, 9.17], [-4.44, 6.39, 11.39], [-2.22, 11.07, 11.39], [-2.22, 9.58, 13.61], [-4.44, 8.1, 13.61], [-4.44, 6.39, 15.83], [-2.22, 11.07, 15.83], [-2.22, 9.58, 18.05], [-4.44, 8.1, 18.05], [-4.44, 6.39, 20.28], [-2.22, 11.07, 20.28], [-2.27, 9.6, 22.48], [-4.45, 8.06, 22.5], [-4.44, 6.21, 24.62], [-2.29, 11.0, 24.71], [-2.36, 9.22, 26.81], [-4.74, 8.15, 26.63], [-4.45, 12.33, 7.48], [2.22, 4.46, 6.73], [2.23, 3.25, 9.11], [0.0, 1.75, 9.17], [0.0, 0.0, 11.39], [2.22, 4.68, 11.39], [2.22, 3.19, 13.61], [0.0, 1.71, 13.61], [0.0, 0.0, 15.83], [2.22, 4.68, 15.83], [2.22, 3.19, 18.05], [0.0, 1.71, 18.05], [0.0, 0.0, 20.28], [2.22, 4.68, 20.28], [-6.67, 9.54, 22.5], [-0.04, 1.71, 22.52], [-4.48, 12.69, 24.66], [2.23, 4.58, 24.81], [1.59, 3.78, 27.31], [0.16, 1.47, 27.09], [-0.01, 5.94, 7.48], [-2.23, 4.46, 6.73], [-2.22, 3.25, 9.11], [0.0, 8.14, 9.17], [-0.0, 6.39, 11.39], [-2.22, 4.68, 11.39], [-2.22, 3.19, 13.61], [-0.0, 8.1, 13.61], [-0.0, 6.39, 15.83], [-2.22, 4.68, 15.83], [-2.22, 3.19, 18.05], [-0.0, 8.1, 18.05], [-0.0, 6.39, 20.28], [-2.22, 4.68, 20.28], [-2.23, 3.24, 22.53], [-0.01, 8.17, 22.44], [0.16, 6.41, 24.61], [-2.06, 4.73, 24.78], [-2.54, 3.9, 27.35], [0.06, 8.61, 26.32], [-4.95, 7.16, 49.27], [-4.63, 5.3, 48.75], [-4.21, 3.38, 48.55], [-5.71, 8.2, 47.8], [-5.96, 5.28, 47.2], [-6.56, 9.2, 46.2], [-5.24, 4.11, 45.72], [-4.9, 7.17, 45.15], [-7.61, 5.79, 44.58], [-0.24, 9.41, 44.13], [-6.35, 5.41, 43.02], [-1.5, 9.78, 42.57], [-3.25, 4.76, 42.0], [-6.93, 6.48, 41.41], [-4.9, 6.79, 40.95], [-7.68, 7.59, 39.88], [-4.15, 5.68, 39.42], [-6.03, 5.56, 38.83], [-6.5, 7.39, 38.26], [-3.58, 4.61, 37.81], [-5.24, 7.01, 36.7], [-4.84, 4.99, 36.26], [-4.36, 3.16, 35.68], [-5.81, 8.08, 35.1], [-6.01, 5.2, 34.63], [-6.56, 9.19, 33.56], [-5.25, 4.11, 33.1], [-4.92, 7.12, 32.55], [-7.59, 5.82, 31.92], [-0.23, 9.43, 31.49], [-6.28, 5.49, 30.43], [-1.44, 9.93, 29.93], [-2.83, 5.03, 28.8], [-6.84, 6.71, 28.6], [-4.83, 6.86, 28.18], [0.61, 5.56, 49.27], [0.93, 3.71, 48.75], [-7.54, 8.17, 48.55], [-0.16, 6.6, 47.8], [-0.4, 3.68, 47.2], [-1.01, 7.61, 46.2], [0.32, 2.51, 45.72], [0.65, 5.57, 45.15], [-2.06, 4.2, 44.58], [0.87, 1.42, 44.13], [-0.8, 3.82, 43.02], [-0.39, 1.8, 42.57], [-6.58, 9.55, 42.0], [-1.37, 4.89, 41.41], [0.66, 5.2, 40.95], [-2.12, 6.0, 39.88], [1.41, 4.09, 39.42], [-0.48, 3.96, 38.83], [-0.95, 5.79, 38.26], [1.98, 3.02, 37.81], [0.32, 5.41, 36.7], [0.72, 3.4, 36.26], [-7.69, 7.96, 35.68], [-0.26, 6.48, 35.1], [-0.45, 3.6, 34.63], [-1.01, 7.59, 33.56], [0.31, 2.51, 33.1], [0.65, 5.57, 32.53], [-2.02, 4.23, 31.94], [0.86, 1.46, 31.45], [-0.68, 3.92, 30.52], [-0.42, 2.03, 29.96], [-6.46, 9.84, 29.0], [-0.84, 5.42, 28.46], [1.15, 5.49, 28.06], [-2.73, 10.35, 49.27], [-2.4, 8.5, 48.75], [-1.99, 6.58, 48.55], [-3.49, 11.39, 47.8], [-3.73, 8.47, 47.2], [-4.34, 12.4, 46.2], [-3.02, 7.3, 45.72], [-2.68, 10.36, 45.15], [-5.39, 8.99, 44.58], [-2.46, 6.21, 44.13], [-4.13, 8.61, 43.02], [-3.72, 6.59, 42.57], [-1.03, 7.96, 42.0], [-4.7, 9.68, 41.41], [-2.67, 9.99, 40.95], [-5.45, 10.79, 39.88], [-1.93, 8.88, 39.42], [-3.81, 8.75, 38.83], [-4.28, 10.58, 38.26], [-1.35, 7.81, 37.81], [-3.02, 10.21, 36.7], [-2.61, 8.19, 36.26], [-2.14, 6.36, 35.68], [-3.59, 11.28, 35.1], [-3.78, 8.39, 34.63], [-4.34, 12.38, 33.56], [-3.03, 7.29, 33.08], [-2.68, 10.38, 32.51], [-5.37, 8.92, 31.93], [-2.45, 6.23, 31.44], [-4.11, 8.53, 30.43], [-3.63, 6.67, 29.82], [-1.11, 8.1, 29.21], [-4.47, 10.14, 28.66], [-2.48, 10.39, 28.26], [-1.61, 2.37, 49.27], [3.15, 6.9, 48.75], [-5.32, 11.37, 48.55], [-2.38, 3.41, 47.8], [1.82, 6.88, 47.2], [-3.23, 4.41, 46.2], [2.54, 5.71, 45.72], [-1.57, 2.37, 45.15], [0.16, 7.39, 44.58], [3.09, 4.61, 44.13], [1.43, 7.01, 43.02], [1.83, 4.99, 42.57], [-8.81, 6.36, 42.0], [0.85, 8.08, 41.41], [-1.56, 2.0, 40.95], [0.1, 9.19, 39.88], [-0.82, 0.89, 39.42], [1.75, 7.15, 38.83], [-3.17, 2.6, 38.26], [4.2, 6.21, 37.81], [-1.91, 2.22, 36.7], [2.94, 6.59, 36.26], [-5.47, 11.15, 35.68], [-2.48, 3.29, 35.1], [1.77, 6.79, 34.63], [-3.23, 4.4, 33.56], [2.53, 5.68, 33.11], [-1.57, 2.4, 32.53], [0.2, 7.41, 31.97], [3.11, 4.6, 31.5], [1.54, 7.1, 30.48], [1.99, 5.18, 29.91], [-0.01, 0.32, 28.83], [0.83, 8.12, 28.71], [-1.59, 2.31, 28.14]], "relaxed_positions_A": [[-4.45, 5.94, 7.48], [-2.23, 10.85, 6.73], [-2.22, 9.63, 9.11], [-4.44, 8.14, 9.17], [-4.44, 6.39, 11.39], [-2.22, 11.07, 11.39], [-2.22, 9.58, 13.61], [-4.44, 8.1, 13.61], [-4.44, 6.39, 15.83], [-2.22, 11.07, 15.83], [-2.22, 9.58, 18.05], [-4.44, 8.1, 18.05], [-4.44, 6.39, 20.28], [-2.22, 11.07, 20.28], [-2.29, 9.58, 22.45], [-4.46, 8.03, 22.52], [-4.4, 6.22, 24.7], [-2.25, 11.01, 24.65], [-2.37, 9.3, 26.75], [-4.76, 8.17, 26.67], [-4.45, 12.33, 7.48], [2.22, 4.46, 6.73], [2.23, 3.25, 9.11], [0.0, 1.75, 9.17], [0.0, 0.0, 11.39], [2.22, 4.68, 11.39], [2.22, 3.19, 13.61], [0.0, 1.71, 13.61], [0.0, 0.0, 15.83], [2.22, 4.68, 15.83], [2.22, 3.19, 18.05], [0.0, 1.71, 18.05], [0.0, 0.0, 20.28], [2.22, 4.68, 20.28], [-6.66, 9.54, 22.5], [-0.03, 1.71, 22.53], [-4.45, 12.7, 24.68], [2.21, 4.65, 24.75], [1.69, 3.82, 27.29], [0.28, 1.48, 27.11], [-0.01, 5.94, 7.48], [-2.23, 4.46, 6.73], [-2.22, 3.25, 9.11], [0.0, 8.14, 9.17], [0.0, 6.39, 11.39], [-2.22, 4.68, 11.39], [-2.22, 3.19, 13.61], [0.0, 8.1, 13.61], [0.0, 6.39, 15.83], [-2.22, 4.68, 15.83], [-2.22, 3.19, 18.05], [0.0, 8.1, 18.05], [0.0, 6.39, 20.28], [-2.22, 4.68, 20.28], [-2.21, 3.25, 22.54], [-0.0, 8.19, 22.42], [0.14, 6.47, 24.59], [-2.03, 4.75, 24.78], [-2.48, 3.91, 27.33], [0.08, 8.63, 26.37], [-4.98, 7.12, 49.26], [-4.66, 5.27, 48.74], [-4.24, 3.35, 48.54], [-5.74, 8.16, 47.79], [-5.99, 5.25, 47.18], [-6.6, 9.17, 46.19], [-5.27, 4.08, 45.71], [-4.93, 7.13, 45.13], [-7.65, 5.76, 44.57], [-0.27, 9.37, 44.12], [-6.38, 5.38, 43.01], [-1.53, 9.75, 42.56], [-3.28, 4.73, 41.99], [-6.96, 6.45, 41.4], [-4.93, 6.76, 40.94], [-7.71, 7.56, 39.86], [-4.18, 5.65, 39.4], [-6.06, 5.52, 38.82], [-6.54, 7.35, 38.24], [-3.61, 4.58, 37.8], [-5.27, 6.98, 36.69], [-4.87, 4.96, 36.24], [-4.39, 3.13, 35.67], [-5.85, 8.05, 35.08], [-6.04, 5.16, 34.62], [-6.6, 9.16, 33.55], [-5.27, 4.09, 33.09], [-4.93, 7.1, 32.54], [-7.62, 5.79, 31.92], [-0.24, 9.4, 31.5], [-6.29, 5.47, 30.44], [-1.43, 9.9, 29.94], [-2.83, 5.02, 28.79], [-6.87, 6.67, 28.66], [-4.88, 6.86, 28.23], [0.58, 5.53, 49.26], [0.9, 3.67, 48.74], [-7.58, 8.14, 48.54], [-0.19, 6.57, 47.79], [-0.43, 3.65, 47.18], [-1.04, 7.57, 46.19], [0.28, 2.48, 45.71], [0.62, 5.54, 45.13], [-2.09, 4.16, 44.57], [0.84, 1.39, 44.12], [-0.83, 3.78, 43.01], [-0.42, 1.77, 42.56], [-6.62, 9.52, 41.99], [-1.4, 4.86, 41.4], [0.63, 5.16, 40.94], [-2.15, 5.96, 39.86], [1.37, 4.06, 39.4], [-0.51, 3.93, 38.82], [-0.98, 5.76, 38.24], [1.95, 2.99, 37.8], [0.28, 5.38, 36.69], [0.69, 3.36, 36.24], [-7.73, 7.92, 35.67], [-0.29, 6.45, 35.08], [-0.48, 3.57, 34.62], [-1.04, 7.56, 33.55], [0.28, 2.49, 33.09], [0.63, 5.55, 32.53], [-2.05, 4.2, 31.94], [0.81, 1.44, 31.44], [-0.72, 3.89, 30.52], [-0.44, 2.02, 29.93], [-6.43, 9.86, 29.0], [-0.85, 5.44, 28.46], [1.15, 5.49, 28.06], [-2.76, 10.32, 49.26], [-2.44, 8.46, 48.74], [-2.02, 6.54, 48.54], [-3.52, 11.36, 47.79], [-3.77, 8.44, 47.18], [-4.37, 12.37, 46.19], [-3.05, 7.27, 45.71], [-2.71, 10.33, 45.13], [-5.42, 8.95, 44.57], [-2.5, 6.18, 44.12], [-4.16, 8.58, 43.01], [-3.76, 6.56, 42.56], [-1.06, 7.92, 41.99], [-4.74, 9.65, 41.4], [-2.71, 9.95, 40.94], [-5.49, 10.75, 39.86], [-1.96, 8.85, 39.4], [-3.84, 8.72, 38.82], [-4.31, 10.55, 38.24], [-1.39, 7.78, 37.8], [-3.05, 10.17, 36.69], [-2.65, 8.16, 36.24], [-2.17, 6.33, 35.67], [-3.62, 11.24, 35.08], [-3.82, 8.36, 34.62], [-4.37, 12.35, 33.55], [-3.05, 7.26, 33.07], [-2.7, 10.37, 32.5], [-5.4, 8.89, 31.92], [-2.47, 6.2, 31.42], [-4.16, 8.48, 30.42], [-3.65, 6.64, 29.82], [-1.07, 8.06, 29.28], [-4.44, 10.19, 28.69], [-2.44, 10.39, 28.28], [-1.65, 2.33, 49.26], [3.12, 6.87, 48.74], [-5.35, 11.33, 48.54], [-2.41, 3.37, 47.79], [1.79, 6.84, 47.18], [-3.26, 4.38, 46.19], [2.51, 5.67, 45.71], [-1.6, 2.34, 45.13], [0.13, 7.36, 44.57], [3.06, 4.58, 44.12], [1.4, 6.98, 43.01], [1.8, 4.96, 42.56], [-8.84, 6.33, 41.99], [0.82, 8.05, 41.4], [-1.59, 1.97, 40.94], [0.07, 9.16, 39.86], [-0.85, 0.86, 39.4], [1.72, 7.12, 38.82], [-3.2, 2.56, 38.24], [4.17, 6.18, 37.8], [-1.94, 2.19, 36.69], [2.91, 6.56, 36.24], [-5.5, 11.12, 35.67], [-2.51, 3.26, 35.08], [1.74, 6.76, 34.62], [-3.26, 4.37, 33.55], [2.5, 5.65, 33.1], [-1.6, 2.38, 32.53], [0.18, 7.38, 31.97], [3.07, 4.58, 31.5], [1.55, 7.09, 30.52], [1.97, 5.18, 29.9], [-0.02, 0.31, 28.83], [0.85, 8.13, 28.75], [-1.59, 2.31, 28.16]], "largest_force_eV_per_A": 0.039}, "notes_on_the_results": {"warnings": ["r²SCAN inverts InGaSb₂'s bands, at least with spin–orbit coupling, so its shifts are those of its p and s levels at Γ, which were told apart once beforehand. Its edges are less sure for that.", "Alone, the slab of Au₂O₃ has states deep in its gap, as a face that isn't fully reconstructed does. Its bare levels, the dipole and the work may therefore be far from a real surface's, and so may the line-up where the crystals hardly bond."]}, "run_times": ["structure search with the learned potential PET-MAD and D3 (200 atoms): 969 s on 16 vCPUs (AMD EPYC).", "r²SCAN+rVV10 potentials and edges of a bulk crystal in our DFT code, 2 runs (4 to 10 atoms): 4 to 10 s each on 16 vCPUs (AMD EPYC).", "HSE06 band edges of a bulk crystal in our DFT code, 2 runs (4 to 10 atoms): 6 to 13 s each on 16 vCPUs (AMD EPYC).", "r²SCAN+rVV10 relaxation of a slab in our DFT code, 5 runs (60 to 200 atoms): 52 to 1,563 s each on 16 vCPUs (AMD EPYC, Intel Xeon).", "r²SCAN+rVV10 single point of a slab in our DFT code, 5 runs (60 to 200 atoms): 54 to 638 s each on 16 vCPUs (AMD EPYC, Intel Xeon)."]}